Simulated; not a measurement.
{"material": "C2/m As₂Te₃(001) on Cmc2₁ SrBi₂Ta₂O₉(100)", "family": "junctions of semiconductors and insulators", "design": {"substrate": "SrBi2Ta2O9", "film": "As2Te3", "fit": 1}, "method": "One abrupt interface between two stoichiometric slabs in vacuum, at 0 K, with the film strained to the substrate. Indices are on the axes of each space group's standard setting. Each crystal was relaxed beforehand in r²SCAN+rVV10 in VASP. The learned potential PET-MAD ranked its faces and endings, and with D3 chose the arrangement, and but for magnetic metals and some other magnets set the film's thinning and inner displacements and each slab's far face, which DFT holds as they are. r²SCAN+rVV10 in our DFT code (PAW, 480 eV, dipole correction) relaxed up to 6 Å on each side of the interface, and the same atoms of each slab alone, for up to three pairs of endings. The values are those of the pair with the highest work of separation less the cost of its two cuts, which is the potential's less what the bare slabs gain in DFT. Band edges are those of the unstrained bulk crystals in HSE06, plus any spin–orbit shift from r²SCAN in VASP, lined up by the atoms' potentials in each slab's middle, and followed to the interface along any field there.", "check_against_measurements": {"summary": "The valence offsets were compared with published measurements on 103 pairs, whatever face was measured, and the conduction offsets on 40, many of them derived from measured gaps. They were 0.91 and 0.93 eV off (root mean square). Half of the valence offsets were within 0.38 eV, but 19 missed by over 1 eV, and the worst by 3.9 eV. Sorted afterwards, those with a face that is said to be made neutral by a partly filled plane, or with a warning of a field, did no better than predicting no change, and those with a gap of over 6 eV were about 1.2 eV off. The work and the dipole are unchecked. About a fifth of the library was added after this comparison: most of its magnets, ordered alloys and semimetals, every crystal of over 24 atoms, and those with Pr, Nd or a noble gas.", "properties": {"valence offset": {"bar": "missed, with a mean error in a change of 0.92 eV, against a bar of 0.35 and 1.76 for predicting no change", "least_change_taken_as_resolved": "0.95 eV"}, "conduction offset": {"bar": "missed, with a mean error in a change of 0.70 eV, against a bar of 0.35 and 1.42 for predicting no change", "least_change_taken_as_resolved": "0.95 eV"}}}, "known_limit": "Our DFT code often warns that a k-mesh, which is shifted off Γ, lacks the crystal's symmetry. For 107 bulk crystals with that warning, the HSE06 gaps were within 0.1 eV of VASP's. Its effect on the slabs is untested.", "warnings": ["Spin–orbit coupling may close or invert As₂Te₃'s gap, which these edges don't allow for, so they may be out by a few tenths of an eV.", "Only those faces of SrBi₂Ta₂O₉ that have small cells were tried, so it may have one of lower energy.", "Nothing tests how far the two crystals would react in time, or whether this interface could be grown. Other faces, endings or oxygen contents can give very different values."], "caution": "Some of these results are doubtful; see the notes after them.", "substrate": {"formula": "SrBi2Ta2O9", "space_group": "Cmc2_1", "lattice_lengths_A": [24.755, 5.533, 5.518], "face": "(100)", "cells_in_the_ending": 1, "outer_planes_before_relaxing": "O₂, Bi₂ at 1.3 Å, O₂ at 2.3 Å (the cut goes through a plane of O₄, and leaves it partly filled, with O₂)", "on_the_relaxed_bare_face": "each element's outermost atom lies at a depth of 0.0 Å for O, 1.1 Å for Bi, 4.2 Å for Ta and 6.3 Å for Sr", "hse06_gap_eV": 3.74, "r2scan_rvv10_gap_without_spin_orbit_coupling_eV": 2.9, "spin_orbit_coupling_included": true, "bare_ionisation_energy_eV": 8.62, "bare_electron_affinity_eV": 4.88}, "film": {"formula": "As2Te3", "space_group": "C2/m", "lattice_lengths_A": [14.653, 4.022, 10.022], "face": "(001)", "cells_in_the_ending": 1, "outer_planes_before_relaxing": "As, Te at 1.0 Å, Te at 1.5 Å, As at 3.0 Å", "on_the_relaxed_bare_face": "each element's outermost atom lies at a depth of 0.0 Å for As and 0.8 Å for Te", "note": "The lattice lengths are the unstrained crystal's, and the bare levels the strained film's.", "hse06_gap_eV": 0.67, "r2scan_rvv10_gap_without_spin_orbit_coupling_eV": 0.57, "spin_orbit_coupling_included": true, "bare_ionisation_energy_eV": 4.93, "bare_electron_affinity_eV": 4.27}, "fit": "3 cells of As₂Te₃(001) on 3 of SrBi₂Ta₂O₉(100), with [110] along [01-1], in 91.6 Å² and 258 atoms; the film is strained by +4.6% and −0.9% in the plane and −1.6% along its normal", "values": {"valence_offset_eV": 2.98, "conduction_offset_eV": -0.09, "work_of_separation_J_per_m2": 0.34, "shortest_distance_across_A": 1.91, "interface_dipole_eV": -0.7, "alignment": "between types I and II, as the two conduction edges are nearly level"}, "standard_errors": {}, "definitions": {"valence_offset_eV": "The film's valence edge less the substrate's.", "conduction_offset_eV": "The film's conduction edge less the substrate's.", "work_of_separation_J_per_m2": "The energy to part the interface into two relaxed slabs, with the film still strained.", "shortest_distance_across_A": "The shortest distance between an atom of the substrate and one of the film.", "interface_dipole_eV": "How far joining raises the film's levels against the substrate's, from where a common vacuum level puts them."}, "search": ["the learned potential PET-MAD, with D3's dispersion, relaxed 32 placings, and has a work of separation of 0.35 J/m² for this one", "SrBi₂Ta₂O₉ ends, before relaxing and in one cell of its face, in O₂, Bi₂ at 1.3 Å, O₂ at 2.3 Å (the cut goes through a plane of O₄, and leaves it partly filled, with O₂)", "As₂Te₃ ends, before relaxing and in one cell of its face, in As, Te at 1.0 Å, Te at 1.5 Å, As at 3.0 Å"], "other_endings": [], "bonding": "shortest distance across 1.91 Å (As–O, the film's atom first); contacts within 1.17 times their covalent radii and 0.7 Å of both atoms' shortest: As–O 1.1 per nm² at 1.91 Å, Te–Bi 1.1 per nm² at 3.00 Å, As–Bi 1.1 per nm² at 3.01 Å", "structure": {"cell_A": [[5.518, 5.533, 0.0], [-11.036, 5.533, 0.0], [0.0, 0.0, 69.12]], "symbols": "O O Bi Bi O O Ta Ta O O O O Sr Sr O O O O O O Ta Ta O O Bi Bi O O O O Bi Bi O O Ta Ta O O O O Sr Sr O O O O Ta Ta O O O O Bi Bi O O O O Bi Bi O O Ta Ta O O O O Sr Sr O O O O O O Ta Ta O O Bi Bi O O O O Bi Bi O O Ta Ta O O O O Sr Sr O O O O Ta Ta O O O O Bi Bi O O O O Bi Bi O O Ta Ta O O O O Sr Sr O O O O O O Ta Ta O O Bi Bi O O O O Bi Bi O O Ta Ta O O O O Sr Sr O O O O Ta Ta O O O O Bi Bi O O As Te Te As Te Te As Te Te As As Te Te As Te Te As Te Te As As Te Te As Te Te As Te Te As As Te Te As Te Te As Te Te As As Te Te As Te Te As Te Te As As Te Te As Te Te As Te Te As As Te Te As Te Te As Te Te As As Te Te As Te Te As Te Te As As Te Te As Te Te As Te Te As", "substrate_atoms": 168, "positions_from_the_learned_potential_A": [[-4.12, 5.88, 7.13], [-6.88, 5.21, 7.13], [-0.22, 6.48, 8.24], [-8.5, 4.6, 8.23], [-2.65, 6.31, 9.54], [-5.4, 10.29, 9.54], [-2.68, 6.89, 11.34], [-5.44, 9.71, 11.34], [-1.22, 8.24, 11.28], [-3.99, 8.35, 11.28], [-4.07, 5.57, 11.8], [-6.83, 5.49, 11.8], [-8.24, 4.14, 13.42], [-5.48, 6.92, 13.42], [-5.39, 9.46, 13.42], [-2.63, 7.14, 13.42], [-6.87, 5.45, 15.13], [-4.11, 5.62, 15.13], [-3.91, 8.42, 15.52], [-1.15, 8.18, 15.52], [-5.44, 9.69, 15.52], [-2.69, 6.91, 15.52], [-5.37, 10.03, 17.37], [-2.61, 6.57, 17.37], [-8.49, 4.32, 18.36], [-0.21, 6.75, 18.36], [-4.22, 8.35, 19.57], [-1.46, 8.25, 19.57], [-6.98, 5.48, 19.64], [-4.22, 5.59, 19.64], [-5.73, 3.98, 20.85], [-2.97, 7.08, 20.85], [-2.61, 9.33, 21.84], [-5.37, 7.27, 21.84], [-8.2, 4.14, 23.69], [-5.44, 6.93, 23.69], [-6.67, 5.42, 23.69], [-3.91, 5.65, 23.69], [-4.11, 8.38, 24.08], [-1.35, 8.22, 24.08], [-2.73, 6.91, 25.79], [-5.48, 9.69, 25.79], [-5.39, 6.69, 25.79], [-8.15, 4.38, 25.79], [-1.32, 8.27, 27.41], [-4.07, 8.34, 27.41], [-5.47, 6.93, 27.81], [-8.21, 4.13, 27.83], [-3.99, 5.58, 27.89], [-6.76, 5.49, 27.93], [-5.23, 7.39, 29.66], [-2.66, 9.07, 29.67], [-3.03, 7.09, 30.4], [-5.91, 3.7, 31.23], [-1.42, 7.48, 31.97], [-3.99, 8.04, 31.98], [-9.64, 5.88, 7.13], [4.15, 5.21, 7.13], [-5.74, 6.48, 8.24], [2.54, 4.6, 8.23], [-8.16, 6.31, 9.54], [0.11, 4.76, 9.54], [-8.2, 6.89, 11.34], [0.07, 4.18, 11.34], [-6.74, 8.24, 11.28], [1.53, 2.82, 11.28], [-9.59, 5.57, 11.8], [4.2, 5.49, 11.8], [2.79, 4.14, 13.42], [0.03, 1.39, 13.42], [0.13, 3.92, 13.42], [-8.15, 7.14, 13.42], [4.17, 5.45, 15.13], [-9.63, 5.62, 15.13], [1.6, 2.88, 15.52], [-6.67, 8.18, 15.52], [0.07, 4.16, 15.52], [-8.2, 6.91, 15.52], [0.15, 4.5, 17.37], [-8.12, 6.57, 17.37], [2.55, 4.32, 18.36], [-5.73, 6.75, 18.36], [1.3, 2.82, 19.57], [-6.98, 8.25, 19.57], [4.06, 5.48, 19.64], [-9.74, 5.59, 19.64], [-5.73, 9.52, 20.85], [-8.49, 7.08, 20.85], [2.91, 3.8, 21.84], [0.15, 1.73, 21.84], [2.83, 4.14, 23.69], [0.07, 1.39, 23.69], [4.36, 5.42, 23.69], [-9.43, 5.65, 23.69], [1.41, 2.85, 24.08], [-6.87, 8.22, 24.08], [-8.24, 6.91, 25.79], [0.03, 4.16, 25.79], [0.13, 1.16, 25.79], [2.89, 4.38, 25.79], [-6.82, 8.26, 27.44], [1.46, 2.8, 27.42], [0.07, 1.42, 27.85], [2.82, 4.13, 27.88], [-9.51, 5.58, 27.94], [4.28, 5.49, 27.94], [0.11, 2.03, 29.65], [2.92, 3.51, 29.68], [-8.6, 7.28, 30.89], [-5.68, 9.01, 31.21], [-6.9, 7.6, 32.02], [1.4, 3.07, 32.05], [1.39, 5.88, 7.13], [-1.36, 5.21, 7.13], [-0.22, 0.95, 8.24], [-2.98, 4.6, 8.23], [2.87, 6.31, 9.54], [-5.4, 4.76, 9.54], [-2.68, 1.35, 11.34], [-5.44, 4.18, 11.34], [-1.22, 2.71, 11.28], [-3.99, 2.82, 11.28], [1.44, 5.57, 11.8], [-1.31, 5.49, 11.8], [-2.73, 4.14, 13.42], [0.03, 6.92, 13.42], [-5.39, 3.92, 13.42], [-2.63, 1.61, 13.42], [-1.35, 5.45, 15.13], [1.41, 5.62, 15.13], [-3.91, 2.88, 15.52], [-1.15, 2.65, 15.52], [-5.44, 4.16, 15.52], [-2.69, 1.37, 15.52], [-5.37, 4.5, 17.37], [2.91, 6.57, 17.37], [-2.97, 4.32, 18.36], [-0.21, 1.22, 18.36], [-4.22, 2.82, 19.57], [-1.46, 2.71, 19.57], [-1.46, 5.48, 19.64], [1.3, 5.59, 19.64], [-0.21, 3.98, 20.85], [-2.97, 1.55, 20.85], [-2.61, 3.8, 21.84], [0.15, 7.27, 21.84], [-2.69, 4.14, 23.69], [0.07, 6.93, 23.69], [-1.15, 5.42, 23.69], [1.6, 5.65, 23.69], [-4.11, 2.85, 24.08], [-1.35, 2.68, 24.08], [-2.73, 1.37, 25.79], [-5.48, 4.16, 25.79], [0.13, 6.69, 25.79], [-2.63, 4.38, 25.79], [-1.32, 2.73, 27.41], [-4.06, 2.79, 27.44], [0.07, 6.96, 27.89], [-2.68, 4.13, 27.84], [1.52, 5.57, 27.98], [-1.24, 5.5, 27.93], [0.03, 7.53, 29.68], [-2.63, 3.64, 29.68], [-3.03, 1.81, 30.82], [-0.27, 3.72, 31.0], [-1.43, 2.38, 32.01], [-4.16, 3.03, 32.04], [0.84, 5.18, 61.99], [-3.95, 4.85, 61.13], [-0.51, 7.05, 60.59], [-1.78, 4.67, 59.2], [-2.96, 2.45, 58.12], [-3.15, 6.47, 57.48], [-4.36, 4.23, 56.4], [-0.09, 7.47, 54.94], [-2.12, 4.13, 54.51], [-3.26, 1.98, 53.47], [-3.25, 6.25, 52.27], [-4.4, 4.11, 51.23], [-0.9, 6.28, 50.8], [-2.18, 4.0, 49.34], [-3.38, 1.75, 48.28], [-3.56, 5.77, 47.63], [-4.76, 3.52, 46.57], [-0.49, 6.75, 45.11], [-2.53, 3.41, 44.68], [1.85, 6.8, 43.64], [-3.66, 5.54, 42.44], [-4.81, 3.39, 41.4], [-1.31, 5.57, 40.97], [-2.59, 3.29, 39.51], [1.71, 6.63, 38.39], [-3.98, 5.08, 37.75], [-5.05, 2.83, 36.61], [-0.5, 5.85, 34.96], [-2.79, 2.83, 34.94], [1.8, 6.17, 33.78], [-6.52, 8.87, 61.99], [-0.27, 3.0, 61.13], [3.17, 5.21, 60.59], [1.9, 2.82, 59.2], [-10.32, 6.13, 58.12], [0.53, 4.63, 57.48], [-0.68, 2.39, 56.4], [3.59, 5.62, 54.94], [1.56, 2.28, 54.51], [-10.62, 5.67, 53.47], [0.43, 4.4, 52.27], [-0.73, 2.26, 51.23], [2.78, 4.43, 50.8], [1.5, 2.16, 49.34], [-10.74, 5.44, 48.28], [0.12, 3.93, 47.63], [-1.09, 1.67, 46.57], [3.19, 4.91, 45.11], [1.15, 1.57, 44.68], [-5.51, 10.49, 43.64], [0.02, 3.69, 42.44], [-1.13, 1.55, 41.4], [2.37, 3.72, 40.97], [1.09, 1.44, 39.51], [-5.56, 10.26, 38.46], [-0.27, 3.27, 37.85], [-1.42, 1.11, 36.69], [2.81, 4.23, 35.25], [0.75, 0.92, 34.86], [-5.84, 9.74, 34.12], [-2.84, 7.02, 61.99], [-7.63, 6.69, 61.13], [-4.19, 8.9, 60.59], [-5.46, 6.51, 59.2], [-6.64, 4.29, 58.12], [-6.83, 8.31, 57.48], [-8.04, 6.08, 56.4], [-3.76, 9.31, 54.94], [-5.8, 5.97, 54.51], [-6.94, 3.82, 53.47], [-6.93, 8.09, 52.27], [-8.08, 5.95, 51.23], [-4.58, 8.12, 50.8], [-5.86, 5.85, 49.34], [-7.06, 3.59, 48.28], [-7.24, 7.62, 47.63], [-8.44, 5.36, 46.57], [-4.17, 8.6, 45.11], [-6.2, 5.26, 44.68], [-1.83, 8.64, 43.64], [-7.33, 7.38, 42.44], [-8.49, 5.24, 41.4], [-4.99, 7.41, 40.97], [-6.27, 5.13, 39.51], [-1.93, 8.4, 38.43], [-7.71, 6.93, 37.85], [-8.94, 4.59, 36.79], [-4.84, 7.87, 35.58], [-6.73, 4.38, 34.3], [-2.25, 7.6, 33.67]], "relaxed_positions_A": [[-4.12, 5.88, 7.13], [-6.88, 5.21, 7.13], [-0.22, 6.48, 8.24], [-8.5, 4.6, 8.23], [-2.65, 6.31, 9.54], [-5.4, 10.29, 9.54], [-2.68, 6.89, 11.34], [-5.44, 9.71, 11.34], [-1.22, 8.24, 11.28], [-3.99, 8.35, 11.28], [-4.07, 5.57, 11.8], [-6.83, 5.49, 11.8], [-8.24, 4.14, 13.42], [-5.48, 6.92, 13.42], [-5.39, 9.46, 13.42], [-2.63, 7.14, 13.42], [-6.87, 5.45, 15.13], [-4.11, 5.62, 15.13], [-3.91, 8.42, 15.52], [-1.15, 8.18, 15.52], [-5.44, 9.69, 15.52], [-2.69, 6.91, 15.52], [-5.37, 10.03, 17.37], [-2.61, 6.57, 17.37], [-8.49, 4.32, 18.36], [-0.21, 6.75, 18.36], [-4.22, 8.35, 19.57], [-1.46, 8.25, 19.57], [-6.98, 5.48, 19.64], [-4.22, 5.59, 19.64], [-5.73, 3.98, 20.85], [-2.97, 7.08, 20.85], [-2.61, 9.33, 21.84], [-5.37, 7.27, 21.84], [-8.2, 4.14, 23.69], [-5.44, 6.93, 23.69], [-6.67, 5.42, 23.69], [-3.91, 5.65, 23.69], [-4.11, 8.38, 24.08], [-1.35, 8.22, 24.08], [-2.73, 6.91, 25.79], [-5.48, 9.69, 25.79], [-5.39, 6.69, 25.79], [-8.15, 4.38, 25.79], [-1.33, 8.26, 27.43], [-4.07, 8.35, 27.42], [-5.45, 6.94, 27.84], [-8.21, 4.14, 27.85], [-3.98, 5.59, 27.88], [-6.76, 5.49, 27.92], [-5.2, 7.37, 29.67], [-2.66, 9.12, 29.7], [-2.92, 7.14, 30.43], [-5.94, 3.94, 31.44], [-1.36, 7.6, 32.0], [-3.99, 7.99, 32.01], [-9.64, 5.88, 7.13], [4.15, 5.21, 7.13], [-5.74, 6.48, 8.24], [2.54, 4.6, 8.23], [-8.16, 6.31, 9.54], [0.11, 4.76, 9.54], [-8.2, 6.89, 11.34], [0.07, 4.18, 11.34], [-6.74, 8.24, 11.28], [1.53, 2.82, 11.28], [-9.59, 5.57, 11.8], [4.2, 5.49, 11.8], [2.79, 4.14, 13.42], [0.03, 1.39, 13.42], [0.13, 3.92, 13.42], [-8.15, 7.14, 13.42], [4.17, 5.45, 15.13], [-9.63, 5.62, 15.13], [1.6, 2.88, 15.52], [-6.67, 8.18, 15.52], [0.07, 4.16, 15.52], [-8.2, 6.91, 15.52], [0.15, 4.5, 17.37], [-8.12, 6.57, 17.37], [2.55, 4.32, 18.36], [-5.73, 6.75, 18.36], [1.3, 2.82, 19.57], [-6.98, 8.25, 19.57], [4.06, 5.48, 19.64], [-9.74, 5.59, 19.64], [-5.73, 9.52, 20.85], [-8.49, 7.08, 20.85], [2.91, 3.8, 21.84], [0.15, 1.73, 21.84], [2.83, 4.14, 23.69], [0.07, 1.39, 23.69], [4.36, 5.42, 23.69], [-9.43, 5.65, 23.69], [1.41, 2.85, 24.08], [-6.87, 8.22, 24.08], [-8.24, 6.91, 25.79], [0.03, 4.16, 25.79], [0.13, 1.16, 25.79], [2.89, 4.38, 25.79], [-6.82, 8.26, 27.44], [1.46, 2.81, 27.42], [0.06, 1.42, 27.87], [2.83, 4.13, 27.9], [-9.5, 5.6, 27.93], [4.29, 5.49, 27.93], [0.1, 2.03, 29.66], [2.91, 3.5, 29.69], [-8.6, 7.25, 30.87], [-5.67, 8.99, 31.27], [-6.89, 7.54, 32.0], [1.39, 2.98, 32.08], [1.39, 5.88, 7.13], [-1.36, 5.21, 7.13], [-0.22, 0.95, 8.24], [-2.98, 4.6, 8.23], [2.87, 6.31, 9.54], [-5.4, 4.76, 9.54], [-2.68, 1.35, 11.34], [-5.44, 4.18, 11.34], [-1.22, 2.71, 11.28], [-3.99, 2.82, 11.28], [1.44, 5.57, 11.8], [-1.31, 5.49, 11.8], [-2.73, 4.14, 13.42], [0.03, 6.92, 13.42], [-5.39, 3.92, 13.42], [-2.63, 1.61, 13.42], [-1.35, 5.45, 15.13], [1.41, 5.62, 15.13], [-3.91, 2.88, 15.52], [-1.15, 2.65, 15.52], [-5.44, 4.16, 15.52], [-2.69, 1.37, 15.52], [-5.37, 4.5, 17.37], [2.91, 6.57, 17.37], [-2.97, 4.32, 18.36], [-0.21, 1.22, 18.36], [-4.22, 2.82, 19.57], [-1.46, 2.71, 19.57], [-1.46, 5.48, 19.64], [1.3, 5.59, 19.64], [-0.21, 3.98, 20.85], [-2.97, 1.55, 20.85], [-2.61, 3.8, 21.84], [0.15, 7.27, 21.84], [-2.69, 4.14, 23.69], [0.07, 6.93, 23.69], [-1.15, 5.42, 23.69], [1.6, 5.65, 23.69], [-4.11, 2.85, 24.08], [-1.35, 2.68, 24.08], [-2.73, 1.37, 25.79], [-5.48, 4.16, 25.79], [0.13, 6.69, 25.79], [-2.63, 4.38, 25.79], [-1.32, 2.72, 27.4], [-4.07, 2.8, 27.45], [0.07, 6.96, 27.92], [-2.68, 4.12, 27.86], [1.53, 5.58, 27.97], [-1.24, 5.48, 27.93], [0.04, 7.47, 29.69], [-2.63, 3.62, 29.68], [-3.17, 1.84, 30.87], [-0.3, 3.66, 31.1], [-1.48, 2.29, 32.03], [-4.15, 3.19, 32.08], [0.81, 5.19, 62.09], [-3.98, 4.86, 61.24], [-0.54, 7.06, 60.69], [-1.81, 4.68, 59.3], [-2.99, 2.45, 58.22], [-3.18, 6.48, 57.59], [-4.39, 4.24, 56.51], [-0.12, 7.48, 55.04], [-2.15, 4.13, 54.62], [-3.29, 1.99, 53.57], [-3.28, 6.26, 52.37], [-4.44, 4.12, 51.34], [-0.93, 6.29, 50.9], [-2.21, 4.01, 49.44], [-3.41, 1.76, 48.38], [-3.59, 5.78, 47.73], [-4.8, 3.53, 46.67], [-0.52, 6.76, 45.21], [-2.56, 3.42, 44.78], [1.82, 6.81, 43.74], [-3.69, 5.55, 42.54], [-4.84, 3.4, 41.5], [-1.34, 5.57, 41.07], [-2.62, 3.3, 39.61], [1.71, 6.63, 38.44], [-4.01, 5.08, 37.86], [-4.98, 2.84, 36.73], [-0.48, 5.85, 34.97], [-2.79, 2.88, 34.99], [1.82, 6.22, 33.83], [-6.55, 8.88, 62.09], [-0.3, 3.01, 61.24], [3.14, 5.22, 60.69], [1.86, 2.83, 59.3], [-10.35, 6.14, 58.22], [0.5, 4.63, 57.59], [-0.71, 2.4, 56.51], [3.56, 5.63, 55.04], [1.53, 2.29, 54.62], [-10.65, 5.68, 53.57], [0.4, 4.41, 52.37], [-0.76, 2.27, 51.34], [2.74, 4.44, 50.9], [1.46, 2.17, 49.44], [-10.77, 5.45, 48.38], [0.08, 3.94, 47.73], [-1.12, 1.68, 46.67], [3.15, 4.92, 45.21], [1.12, 1.58, 44.78], [-5.54, 10.49, 43.74], [-0.01, 3.7, 42.54], [-1.16, 1.56, 41.5], [2.34, 3.73, 41.07], [1.06, 1.45, 39.61], [-5.63, 10.29, 38.55], [-0.29, 3.32, 37.94], [-1.39, 1.18, 36.72], [2.86, 4.28, 35.28], [0.77, 0.94, 34.94], [-5.78, 9.74, 34.18], [-2.87, 7.03, 62.09], [-7.66, 6.7, 61.24], [-4.22, 8.91, 60.69], [-5.49, 6.52, 59.3], [-6.67, 4.3, 58.22], [-6.86, 8.32, 57.59], [-8.07, 6.08, 56.51], [-3.8, 9.32, 55.04], [-5.83, 5.98, 54.62], [-6.97, 3.83, 53.57], [-6.96, 8.1, 52.37], [-8.11, 5.96, 51.34], [-4.61, 8.13, 50.9], [-5.89, 5.86, 49.44], [-7.09, 3.6, 48.38], [-7.27, 7.63, 47.73], [-8.47, 5.37, 46.67], [-4.2, 8.61, 45.21], [-6.24, 5.27, 44.78], [-1.86, 8.65, 43.74], [-7.37, 7.39, 42.54], [-8.52, 5.25, 41.5], [-5.02, 7.42, 41.07], [-6.3, 5.14, 39.61], [-1.95, 8.41, 38.5], [-7.73, 6.92, 37.94], [-9.01, 4.59, 36.95], [-4.76, 7.86, 35.65], [-6.82, 4.46, 34.26], [-2.23, 7.61, 33.69]], "largest_force_eV_per_A": 0.075}, "notes_on_the_results": {"warnings": ["SrBi₂Ta₂O₉'s bare levels, and so the dipole, are those of its partly filled plane, and may be far from a real surface's. So may the line-up, where the crystals hardly bond.", "The crystals have begun to react or mix, and the values include that. These atoms have lost at least half of their shortest bonds to their own crystal, and are bonded to the other: 1 Te of As₂Te₃ (from As to Bi)."]}, "run_times": ["structure search with the learned potential PET-MAD and D3 (258 atoms): 876 s on 16 vCPUs (AMD EPYC).", "r²SCAN+rVV10 potentials and edges of a bulk crystal in our DFT code, 2 runs (10 to 28 atoms): 6 to 16 s each on 16 vCPUs (AMD EPYC).", "HSE06 band edges of a bulk crystal in our DFT code (28 atoms): 33 s on 60 vCPUs (AMD EPYC).", "HSE06 band edges of a bulk crystal in our DFT code (10 atoms): 19 s on 16 vCPUs (AMD EPYC).", "r²SCAN+rVV10 relaxation of a slab in our DFT code, 3 runs (90 to 258 atoms): 134 to 3,208 s each on 16 vCPUs (AMD EPYC, Intel Xeon).", "r²SCAN+rVV10 single point of a slab in our DFT code (258 atoms): 408 s on 60 vCPUs (Intel Xeon).", "r²SCAN+rVV10 single point of a slab in our DFT code, 2 runs (90 to 168 atoms): 140 to 149 s each on 16 vCPUs (AMD EPYC)."]}